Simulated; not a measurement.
{"formula": "Rh4Sn3Te", "space_group": "Pm", "property": "electric field gradients and quadrupole couplings", "method": {"name": "r²SCAN", "program": "dft", "known_error": "In our tests on 74 crystals, 83 quadrupole couplings of various elements lay typically 10% from the measured ones, and within 25% four times in five, though small ones can be far off."}, "notes": ["The gradients are for atoms at rest. Vzz is the tensor's principal value of largest size. A site's number counts its element's sites in the structure's order.", "Spin–orbit coupling is left out, which can move the gradients at and beside Sn and Te. In our tests it moved some heavy elements' by next to nothing, and Bi's in Bi₂Se₃ by over half."], "caution": "Some of these results are doubtful; see the notes after them.", "structure": {"cell": {"a": 5.849, "b": 3.893, "c": 6.553, "beta": 90.08}, "sites": [["Rh", "1a", 0, 0, 0], ["Rh", "1a", 0.4935, 0, 0.0922], ["Rh", "1b", 0.0127, 0.5, 0.5851], ["Rh", "1b", 0.5066, 0.5, 0.495], ["Sn", "1a", 0.3087, 0, 0.7085], ["Sn", "1a", 0.7959, 0, 0.3884], ["Sn", "1b", 0.7023, 0.5, 0.8783], ["Te", "1b", 0.1999, 0.5, 0.2101]], "relaxed_in": "r²SCAN", "starting_structure": "a guess, made by putting other elements into another crystal's structure, and relaxing or resizing it with learned potentials"}, "values": {"sites": {"Rh1": {"Vzz_1e21_V_per_m2": 5.68, "asymmetry": 1.0}, "Rh2": {"Vzz_1e21_V_per_m2": 4.29, "asymmetry": 0.64, "Vzz_axis": "along b"}, "Rh3": {"Vzz_1e21_V_per_m2": -2.5, "asymmetry": 0.57, "Vzz_axis": "at 59° to its shortest bond (to Sn)"}, "Rh4": {"Vzz_1e21_V_per_m2": -3.0, "asymmetry": 0.9, "Vzz_axis": "at 88° to its shortest bond (to Te)"}, "Sn1": {"Vzz_1e21_V_per_m2": -7.5, "asymmetry": 0.96}, "Sn2": {"Vzz_1e21_V_per_m2": 12.8, "asymmetry": 0.54}, "Sn3": {"Vzz_1e21_V_per_m2": 8.46, "asymmetry": 0.64}, "Te": {"Vzz_1e21_V_per_m2": -8.95, "asymmetry": 0.6}}}, "ground_state": {"method": "r²SCAN", "program": "dft", "energy_above_hull_meV_per_atom": 0, "magnetic_order": "none"}, "notes_on_the_results": {"notes": ["By Löwdin's projections, Rh1's d orbitals hold 8.49 electrons, and dxy + dx²−y² − (dxz + dyz)/2 − dz² is +0.02, with z along the axis of Vzz; Rh2's d orbitals hold 8.51 electrons, and dxy + dx²−y² − (dxz + dyz)/2 − dz² is −0.03, with z along the axis of Vzz; Rh4's d orbitals hold 8.51 electrons, and dxy + dx²−y² − (dxz + dyz)/2 − dz² is −0.01, with z along the axis of Vzz. These counts move charge from anions to cations, so they compare only between sites with like neighbours, and to about 0.03 electron. A positive imbalance makes Vzz more positive, but uneven p orbitals, which aren't counted, often outweigh it.", "At Sn1, Sn2, Sn3 and Te, a coarser mesh of k-points may change the gradient by up to a quarter, or by 0.04 × 10²¹ V/m² where it is small.", "Where the asymmetry is near 1, Vzz's sign and axis say little."]}, "run_times": {"this_property": ["r²SCAN single point with electric field gradients, 2 runs (8 atoms): 24 s (1,232 k-points) and 70 s (2,700 k-points) on 16 vCPUs (AMD EPYC).", "r²SCAN single point (8 atoms, 600 k-points): 27 s on 16 vCPUs (AMD EPYC).", "Together these used 32 vCPU-minutes."]}}